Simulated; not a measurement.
{"material": "Pm-3m CsCl(110) on Pnma Sb₂Se₃(100)", "family": "junctions of semiconductors and insulators", "design": {"substrate": "Sb2Se3", "film": "CsCl", "fit": 1}, "method": "One abrupt interface between two stoichiometric slabs in vacuum, at 0 K, with the film strained to the substrate. Indices are on the axes of each space group's standard setting. Each crystal was relaxed beforehand in r²SCAN+rVV10 in VASP. The learned potential PET-MAD ranked its faces and endings, and with D3 chose the arrangement, and but for magnetic metals and some other magnets set the film's thinning and inner displacements and each slab's far face, which DFT holds as they are. r²SCAN+rVV10 in our DFT code (PAW, 480 eV, dipole correction) relaxed up to 6 Å on each side of the interface, and the same atoms of each slab alone, for up to three pairs of endings. The values are those of the pair with the highest work of separation less the cost of its two cuts, which is the potential's less what the bare slabs gain in DFT. Band edges are those of the unstrained bulk crystals in HSE06, plus any spin–orbit shift from r²SCAN in VASP, lined up by the atoms' potentials in each slab's middle, and followed to the interface along any field there.", "check_against_measurements": {"summary": "The valence offsets were compared with published measurements on 103 pairs, whatever face was measured, and the conduction offsets on 40, many of them derived from measured gaps. They were 0.91 and 0.93 eV off (root mean square). Half of the valence offsets were within 0.38 eV, but 19 missed by over 1 eV, and the worst by 3.9 eV. Sorted afterwards, those with a face that is said to be made neutral by a partly filled plane, or with a warning of a field, did no better than predicting no change, and those with a gap of over 6 eV were about 1.2 eV off. The work and the dipole are unchecked. About a fifth of the library was added after this comparison: most of its magnets, ordered alloys and semimetals, every crystal of over 24 atoms, and those with Pr, Nd or a noble gas.", "properties": {"valence offset": {"bar": "missed, with a mean error in a change of 0.92 eV, against a bar of 0.35 and 1.76 for predicting no change", "least_change_taken_as_resolved": "0.95 eV"}, "conduction offset": {"bar": "missed, with a mean error in a change of 0.70 eV, against a bar of 0.35 and 1.42 for predicting no change", "least_change_taken_as_resolved": "0.95 eV"}}}, "warnings": ["Nothing tests how far the two crystals would react in time, or whether this interface could be grown. Other faces, endings or oxygen contents can give very different values."], "substrate": {"formula": "Sb2Se3", "space_group": "Pnma", "lattice_lengths_A": [11.993, 3.991, 11.636], "face": "(100)", "cells_in_the_ending": 1, "outer_planes_before_relaxing": "Se, SbSe at 0.9 Å, SbSe at 2.0 Å, SbSe at 3.0 Å", "on_the_relaxed_bare_face": "each element's outermost atom lies at a depth of 0.0 Å for Se and 0.9 Å for Sb", "hse06_gap_eV": 1.34, "r2scan_rvv10_gap_without_spin_orbit_coupling_eV": 1.12, "spin_orbit_coupling_included": true, "bare_ionisation_energy_eV": 5.47, "bare_electron_affinity_eV": 4.13}, "film": {"formula": "CsCl", "space_group": "Pm-3m", "lattice_lengths_A": [4.092, 4.092, 4.092], "face": "(110)", "cells_in_the_ending": 1, "outer_planes_before_relaxing": "CsCl, CsCl at 2.9 Å", "on_the_relaxed_bare_face": "each element's outermost atom lies at a depth of 0.0 Å for Cs and 0.0 Å for Cl", "note": "The lattice lengths are the unstrained crystal's, and the bare levels the strained film's.", "hse06_gap_eV": 6.59, "r2scan_rvv10_gap_without_spin_orbit_coupling_eV": 5.82, "spin_orbit_coupling_included": true, "bare_ionisation_energy_eV": 6.49, "bare_electron_affinity_eV": -0.09}, "fit": "2 cells of CsCl(110) on 1 of Sb₂Se₃(100), with [001] along [010], in 46.4 Å² and 68 atoms; the film is strained by +0.5% and −2.5% in the plane and +0.7% along its normal", "values": {"valence_offset_eV": -1.75, "conduction_offset_eV": 3.5, "work_of_separation_J_per_m2": 0.26, "shortest_distance_across_A": 3.4, "interface_dipole_eV": -0.73, "alignment": "straddling (type I), with the lower conduction edge in Sb₂Se₃ and the higher valence edge in Sb₂Se₃"}, "standard_errors": {}, "definitions": {"valence_offset_eV": "The film's valence edge less the substrate's.", "conduction_offset_eV": "The film's conduction edge less the substrate's.", "work_of_separation_J_per_m2": "The energy to part the interface into two relaxed slabs, with the film still strained.", "shortest_distance_across_A": "The shortest distance between an atom of the substrate and one of the film.", "interface_dipole_eV": "How far joining raises the film's levels against the substrate's, from where a common vacuum level puts them."}, "search": ["the learned potential PET-MAD, with D3's dispersion, relaxed 32 placings, and has a work of separation of 0.27 J/m² for this one", "Sb₂Se₃ ends, before relaxing and in one cell of its face, in Se, SbSe at 0.9 Å, SbSe at 2.0 Å, SbSe at 3.0 Å", "CsCl ends, before relaxing and in one cell of its face, in CsCl, CsCl at 2.9 Å"], "other_endings": [], "bonding": "shortest distance across 3.40 Å (Cl–Se, the film's atom first); contacts within 1.17 times their covalent radii and 0.7 Å of both atoms' shortest: Cs–Se 6.5 per nm² at 3.59–4.10 Å", "structure": {"cell_A": [[3.991, 0.0, 0.0], [0.0, 11.636, 0.0], [0.0, 0.0, 57.6]], "symbols": "Se Sb Se Se Sb Sb Se Se Sb Se Se Sb Se Se Sb Sb Se Se Sb Se Se Sb Se Se Sb Sb Se Se Sb Se Se Sb Se Se Sb Sb Se Se Sb Se Cs Cl Cs Cl Cs Cl Cs Cl Cs Cl Cs Cl Cs Cl Cs Cl Cs Cl Cs Cl Cs Cl Cs Cl Cs Cl Cs Cl", "substrate_atoms": 40, "positions_from_the_learned_potential_A": [[0.99, 2.22, 7.18], [2.99, 0.53, 8.05], [2.99, 5.28, 7.99], [1.0, 10.08, 9.17], [0.99, 4.04, 9.24], [2.99, 7.88, 10.16], [2.99, 1.49, 10.43], [0.99, 6.42, 11.26], [0.99, 11.21, 11.5], [2.99, 9.39, 12.33], [1.0, 3.57, 13.28], [2.99, 5.38, 14.06], [2.99, 0.63, 14.27], [1.0, 7.3, 15.16], [1.0, 2.0, 15.44], [2.99, 9.64, 16.16], [2.99, 4.33, 16.44], [1.0, 11.0, 17.33], [1.0, 6.26, 17.54], [2.99, 8.07, 18.32], [1.0, 2.25, 19.28], [2.99, 0.44, 20.06], [2.99, 5.18, 20.27], [1.0, 10.15, 21.16], [1.0, 3.82, 21.44], [2.99, 7.81, 22.16], [2.99, 1.49, 22.44], [1.0, 6.45, 23.33], [1.0, 11.2, 23.54], [2.99, 9.39, 24.32], [1.05, 3.62, 25.26], [3.06, 5.45, 26.08], [3.05, 0.68, 26.29], [1.05, 7.3, 27.17], [1.05, 2.09, 27.41], [3.05, 9.89, 28.22], [3.05, 4.32, 28.44], [1.05, 11.09, 29.52], [1.05, 6.29, 29.54], [3.05, 8.07, 30.23], [1.08, 3.08, 50.42], [3.07, 5.99, 50.4], [1.08, 6.0, 47.52], [3.07, 3.08, 47.54], [1.08, 8.9, 44.59], [3.07, 5.99, 44.59], [1.08, 5.99, 41.68], [3.07, 8.9, 41.68], [1.08, 8.9, 38.77], [3.07, 5.99, 38.77], [1.06, 5.97, 35.75], [3.06, 8.89, 35.9], [1.07, 9.05, 33.05], [3.07, 5.86, 32.87], [1.08, 8.9, 50.42], [3.07, 0.17, 50.4], [1.08, 0.18, 47.52], [3.07, 8.9, 47.54], [1.08, 3.08, 44.59], [3.07, 0.18, 44.59], [1.08, 0.18, 41.68], [3.07, 3.08, 41.68], [1.08, 3.08, 38.77], [3.07, 0.18, 38.77], [1.06, 0.21, 35.84], [3.07, 3.08, 35.82], [1.07, 3.0, 32.78], [3.06, 0.21, 33.02]], "relaxed_positions_A": [[0.99, 2.22, 7.18], [2.99, 0.53, 8.05], [2.99, 5.28, 7.99], [1.0, 10.08, 9.17], [0.99, 4.04, 9.24], [2.99, 7.88, 10.16], [2.99, 1.49, 10.43], [0.99, 6.42, 11.26], [0.99, 11.21, 11.5], [2.99, 9.39, 12.33], [1.0, 3.57, 13.28], [2.99, 5.38, 14.06], [2.99, 0.63, 14.27], [1.0, 7.3, 15.16], [1.0, 2.0, 15.44], [2.99, 9.64, 16.16], [2.99, 4.33, 16.44], [1.0, 11.0, 17.33], [1.0, 6.26, 17.54], [2.99, 8.07, 18.32], [1.0, 2.25, 19.28], [2.99, 0.44, 20.06], [2.99, 5.18, 20.27], [1.0, 10.15, 21.16], [1.0, 3.82, 21.44], [2.99, 7.81, 22.16], [2.99, 1.49, 22.44], [1.0, 6.45, 23.33], [1.0, 11.2, 23.54], [2.99, 9.39, 24.32], [1.05, 3.61, 25.26], [3.05, 5.45, 26.09], [3.04, 0.67, 26.27], [1.05, 7.29, 27.18], [1.05, 2.08, 27.4], [3.05, 9.87, 28.21], [3.05, 4.33, 28.44], [1.05, 11.08, 29.51], [1.05, 6.31, 29.59], [3.04, 8.1, 30.24], [1.07, 3.09, 50.38], [3.06, 5.99, 50.36], [1.08, 6.0, 47.47], [3.06, 3.09, 47.5], [1.07, 8.9, 44.55], [3.06, 6.0, 44.55], [1.07, 6.0, 41.63], [3.06, 8.9, 41.63], [1.07, 8.9, 38.72], [3.06, 6.0, 38.72], [1.07, 5.97, 35.76], [3.06, 8.89, 35.85], [1.06, 9.05, 33.07], [3.07, 5.86, 32.79], [1.07, 8.9, 50.38], [3.06, 0.17, 50.36], [1.08, 0.18, 47.47], [3.06, 8.91, 47.5], [1.07, 3.09, 44.55], [3.06, 0.18, 44.55], [1.07, 0.18, 41.63], [3.06, 3.09, 41.63], [1.07, 3.09, 38.72], [3.06, 0.18, 38.72], [1.07, 0.22, 35.85], [3.06, 3.1, 35.76], [1.07, 2.99, 32.81], [3.06, 0.21, 32.98]], "largest_force_eV_per_A": 0.035}, "run_times": ["structure search with the learned potential PET-MAD and D3 (68 atoms): 160 s on 16 vCPUs (AMD EPYC).", "r²SCAN+rVV10 potentials and edges of a bulk crystal in our DFT code, 2 runs (2 to 20 atoms): 5 to 27 s each on 16 vCPUs (AMD EPYC).", "HSE06 band edges of a bulk crystal in our DFT code, 2 runs (2 to 20 atoms): 5 to 43 s each on 16 vCPUs (AMD EPYC).", "r²SCAN+rVV10 relaxation of a slab in our DFT code, 3 runs (28 to 68 atoms): 36 to 83 s each on 16 vCPUs (AMD EPYC, Intel Xeon).", "r²SCAN+rVV10 single point of a slab in our DFT code, 3 runs (28 to 68 atoms): 16 to 63 s each on 16 vCPUs (AMD EPYC)."]}